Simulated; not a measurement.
{"series": "Thermal ALD from Ir(C2H4)2(acac) and HCOOH", "what_changes": "the film or its face", "about": "These values are gathered from the members' own records, and the series may have further members that aren't given here. A pair of members is compared in the methods that have both. The methods disagree on it if two put it in opposite orders, each by more than any stated margin, and it's otherwise too close to tell if one is within that margin. Signs are counted likewise. A percentage is null where the mean size is within the margin. Agreement between methods doesn't show that they're right.", "quantities": [{"quantity": "the lowest temperature at which the film grows, limited or not, in K", "methods_and_checks": ["Our own mean-field simulations of thermal ALD on one face of the film, every 25 °C from 50 to 650 °C, with rate constants from plane-wave DFT: rev-vdW-DF2's structures and vibrations, and each functional's single points. Doses are 10 Pa of the precursor for 2 s and 100 Pa of each co-reactant for 10 s. optB88-vdW is close kin to rev-vdW-DF2, and RPBE has no dispersion, which can give a molecule a false barrier to landing. The model has only the film's own surface and buries free carbon only where a quantity says so, so it can miss the decomposition that ends a real window. It assumes that by-products never return, so that an uphill cycle can run, that a dose of Si or B limits itself, and that just one layer of a compound film can react in a cycle, and mixes freely. It also assumes that H and a co-reactant's own species don't crowd the precursor's, though in DFT's layers they do. Many windows rest on that, so a note gives rev-vdW-DF2's value with shared crowding where it differs. Each cycle has its own list of steps, whose choice can change a carbon-bearing precursor's growth hundreds of times, and decide whether there is any. A full layer can jam, since a step's products need their whole size in it, which can give a false lack of growth. Growth can be very sensitive to those sizes: making one residue 7% smaller cut one cycle's a hundredfold, and giving fragments that differ only in H their own sizes, in place of one, moved some onsets by over 200 K, in several functionals alike. Growth counts as the film's where it's near its composition, the precursor doesn't go on depositing with its residues, and no one foreign solid stays favoured, with over one atom a nm² of its foreign elements on the face, through all the doses (in unlimited growth, the precursor's) of the last cycle, or of most of the last ones where they swing. One usually is after some dose, so a real film may be impure. Growth doesn't count as self-limited where a longer dose of the precursor, or of a co-reactant with Al or Zn, was found to raise the deposit steeply, to several layers. All four functionals put every checked deposition from a halide, a carbonyl or RuO4 too far uphill, by about half of its enthalpy's mean size, so a lack of growth, or etching, may be false even where they agree. This model missed our pass mark against published processes (70% of each outcome right, and temperatures within 50 K, better than guessing their median and 75% in order). So did an earlier version, whose cases guided its changes. It ran at its own doses, on flat faces, and is fitted to no case, but wasn't built blind to any. Growth counted, self-limited or not, at any temperature that the paper tried, unless one foreign solid stayed favoured. The figures are rev-vdW-DF2's. Its new cases are too few for a pass. Of 6 processes that grew the metal, it grew it in 3, but all of those are just old cases with one more dose. In 6 that grew an oxide or a nitride, it grew no metal, but nothing else either. For 7 precursors, its temperatures of decomposition were a mean 219 K from the published ones (42% of the absolute temperature; +162 K with its sign), or 120 K (23%; +40 K) if their carbon can become graphite, against 85 K for guessing their median. Many of the published ones are only upper bounds, and one is disputed. On the old cases, which are no test of the changes, it grew the metal in 19 of the 24 that did (RPBE in 4, and rev-vdW-DF2 in 2 if every adsorbate crowds every other), and wrongly in 3 of the 11 that didn't. It was off by 78 K (16%; +58 K) in 18 lowest reported temperatures of growth, against 47 K for guessing, and by 267 K (50%; +255 K) in 8 of decomposition, or 126 K (24%; +37 K) with graphite, against 86 K. Temperatures outside 50 to 650 °C count as those ends, and without graphite 9 of the 15 precursors didn't decompose below 650 °C. Most of the processes that grew the metal burn the ligands of Ru, Rh or Ir, and none confirms the model's growth from a chloride, or of a silicide or an aluminide. The model also missed our pass mark on published processes for Co, Cu, Ni, Pt, W and four nitrides, with no silicide or aluminide among them. They were listed beforehand, but the model was then changed after runs on closely related cycles, and a few weren't calculated. In rev-vdW-DF2 it grew the metal in 13 of 15 that did (7 if every adsorbate crowds every other, and 4 in RPBE), though two of those were only a Cu precursor's own decomposition. The count stayed at 13 until more of nitrogen's steps were added, which made it 14, but that came after these results had been seen, so the gain is no test. It grew the metal in just 2 of 12 more that had been set aside as poorer tests. It grew a conducting nitride in 2 of 10 that did, and only from 450 °C. Of 28 that gave an oxide, another nitride or nothing, it wrongly grew the conductor in 11 (4 with that crowding), and nothing in 14. With O₂ or O₃ as the only co-reactant, all 12 processes of Co, Cu, Ni and W really gave oxides, but it gave the metal in 7. It was off by a mean 122 K (23% of the absolute temperature; +89 K with its sign) in 11 lowest reported temperatures of growth, most of all on the nitrides, against 79 K for guessing their median. In 11 temperatures of decomposition, many only bounds and none on Cu or Ni, it was off by 264 K (51%; +264 K), or 135 K (26%; +84 K) with graphite, against 66 K. Those figures count as 650 °C the 2 that didn't grow below that, and the 7 that didn't decompose (1 with graphite)."], "members": [{"member": "Ir(100)", "note": "With shared crowding, 873 K. The cycles already deposit from 523 K in rev-vdW-DF2 (solid C), 573 K in r²SCAN+rVV10 (solid C) and 523 K in optB88-vdW (solid C), and only the favouring of that solid keeps this from counting. How much of it would form wasn't calculated. As the precursor lands, a ligand already lets go of much of its hold on the metal, so its binding includes that, and its first barriers aren't those of the whole molecule. Whether a search finds such a form is partly chance, and can make similar precursors' binding differ by over 2 eV. The precursor's carbon has no sink in the model's main runs, so any that stays shuts the face, and limits the growth by assumption. A lack of deposition by the precursor alone, or a window's upper end, is therefore no sign that it's stable. In the other limit, if its carbon can also become graphite with no barrier, which may be too easy, the precursor alone first goes on depositing at 175 °C in rev-vdW-DF2. Only bare C atoms and chains become graphite, so any other fragments can jam the face, and delay that by over 100 K. At 250 to 275 and 400 °C in rev-vdW-DF2 the cycles don't settle, but swing, and their mean is given. Such swings need the model's uniform layer, and may not be real.", "rev-vdW-DF2": 798.0, "r²SCAN+rVV10": 898.0, "optB88-vdW": 798.0, "RPBE": 573.0}, {"member": "Ir(111)", "note": "None up to 923 K in r²SCAN+rVV10 and RPBE. With shared crowding, 598 K. The cycles already deposit from 473 K in rev-vdW-DF2 (solid C), 473 K in r²SCAN+rVV10 (solid C) and 498 K in optB88-vdW (solid C), and only the favouring of that solid keeps this from counting. How much of it would form wasn't calculated. At 375 °C rev-vdW-DF2 favours solid C after Ir(C2H4)2(acac), by 1.11 eV an atom. The model keeps such atoms on top, for another dose to remove, so a real film may be less pure, or that solid. The precursor's carbon has no sink in the model's main runs, so any that stays shuts the face, and limits the growth by assumption. A lack of deposition by the precursor alone, or a window's upper end, is therefore no sign that it's stable. In the other limit, if its carbon can also become graphite with no barrier, which may be too easy, the precursor alone first goes on depositing at 150 °C in rev-vdW-DF2. Only bare C atoms and chains become graphite, so any other fragments can jam the face, and delay that by over 100 K.", "rev-vdW-DF2": 623.0, "optB88-vdW": 598.0}, {"member": "Ir(211)", "note": "With shared crowding, 723 K. The cycles already deposit from 498 K in rev-vdW-DF2 (solid C), 523 K in r²SCAN+rVV10 (solid C) and 498 K in optB88-vdW (solid C), and only the favouring of that solid keeps this from counting. How much of it would form wasn't calculated. At 375 °C rev-vdW-DF2 favours solid C after Ir(C2H4)2(acac), by 1.07 eV an atom. The model keeps such atoms on top, for another dose to remove, so a real film may be less pure, or that solid. In the model all sites are alike, and each fragment and top has the best place that was found, so on this face every site can act as the step's edge, and the terraces have no paths of their own. The precursor's carbon has no sink in the model's main runs, so any that stays shuts the face, and limits the growth by assumption. A lack of deposition by the precursor alone, or a window's upper end, is therefore no sign that it's stable. In the other limit, if its carbon can also become graphite with no barrier, which may be too easy, the precursor alone first goes on depositing at 200 °C in rev-vdW-DF2. Only bare C atoms and chains become graphite, so any other fragments can jam the face, and delay that by over 100 K.", "rev-vdW-DF2": 598.0, "r²SCAN+rVV10": 623.0, "optB88-vdW": 598.0, "RPBE": 598.0}], "agreement": {"margin": 25.0, "all methods but RPBE": {"on_each_member's_sign": {"agree": 3, "disagree": 0}, "on_each_pair's_order": {"agree": 2, "disagree": 0, "too_close_to_tell": 1}}, "all methods": {"on_each_member's_sign": {"agree": 3, "disagree": 0}, "on_each_pair's_order": {"agree": 1, "disagree": 0, "too_close_to_tell": 2}}, "optB88-vdW against rev-vdW-DF2": {"on_each_member's_sign": {"agree": 3, "disagree": 0}, "on_each_pair's_order": {"agree": 2, "disagree": 0, "too_close_to_tell": 1}, "mean_difference": -8.33, "mean_absolute_difference_as_percent_of_the_mean_size": 1.2, "mean_absolute_difference_in_changes_between_members_as_percent_of_their_mean_size": 12.5}, "r²SCAN+rVV10 against rev-vdW-DF2": {"on_each_member's_sign": {"agree": 2, "disagree": 0}, "on_each_pair's_order": {"agree": 1, "disagree": 0}, "mean_difference": 62.5, "mean_absolute_difference_as_percent_of_the_mean_size": 9.0, "mean_absolute_difference_in_changes_between_members_as_percent_of_their_mean_size": 37.5}, "RPBE against rev-vdW-DF2": {"on_each_member's_sign": {"agree": 2, "disagree": 0}, "on_each_pair's_order": {"agree": 0, "disagree": 0, "too_close_to_tell": 1}, "mean_difference": -112.0, "mean_absolute_difference_as_percent_of_the_mean_size": 16.1, "mean_absolute_difference_in_changes_between_members_as_percent_of_their_mean_size": 112.5}}}, {"quantity": "the lowest temperature at which one dose of the precursor by itself leaves a C atom a nm² in broken ligands, in K", "methods_and_checks": ["Our own mean-field simulations of thermal ALD on one face of the film, every 25 °C from 50 to 650 °C, with rate constants from plane-wave DFT: rev-vdW-DF2's structures and vibrations, and each functional's single points. Doses are 10 Pa of the precursor for 2 s and 100 Pa of each co-reactant for 10 s. optB88-vdW is close kin to rev-vdW-DF2, and RPBE has no dispersion, which can give a molecule a false barrier to landing. The model has only the film's own surface and buries free carbon only where a quantity says so, so it can miss the decomposition that ends a real window. It assumes that by-products never return, so that an uphill cycle can run, that a dose of Si or B limits itself, and that just one layer of a compound film can react in a cycle, and mixes freely. It also assumes that H and a co-reactant's own species don't crowd the precursor's, though in DFT's layers they do. Many windows rest on that, so a note gives rev-vdW-DF2's value with shared crowding where it differs. Each cycle has its own list of steps, whose choice can change a carbon-bearing precursor's growth hundreds of times, and decide whether there is any. A full layer can jam, since a step's products need their whole size in it, which can give a false lack of growth. Growth can be very sensitive to those sizes: making one residue 7% smaller cut one cycle's a hundredfold, and giving fragments that differ only in H their own sizes, in place of one, moved some onsets by over 200 K, in several functionals alike. Growth counts as the film's where it's near its composition, the precursor doesn't go on depositing with its residues, and no one foreign solid stays favoured, with over one atom a nm² of its foreign elements on the face, through all the doses (in unlimited growth, the precursor's) of the last cycle, or of most of the last ones where they swing. One usually is after some dose, so a real film may be impure. Growth doesn't count as self-limited where a longer dose of the precursor, or of a co-reactant with Al or Zn, was found to raise the deposit steeply, to several layers. All four functionals put every checked deposition from a halide, a carbonyl or RuO4 too far uphill, by about half of its enthalpy's mean size, so a lack of growth, or etching, may be false even where they agree. This model missed our pass mark against published processes (70% of each outcome right, and temperatures within 50 K, better than guessing their median and 75% in order). So did an earlier version, whose cases guided its changes. It ran at its own doses, on flat faces, and is fitted to no case, but wasn't built blind to any. Growth counted, self-limited or not, at any temperature that the paper tried, unless one foreign solid stayed favoured. The figures are rev-vdW-DF2's. Its new cases are too few for a pass. Of 6 processes that grew the metal, it grew it in 3, but all of those are just old cases with one more dose. In 6 that grew an oxide or a nitride, it grew no metal, but nothing else either. For 7 precursors, its temperatures of decomposition were a mean 219 K from the published ones (42% of the absolute temperature; +162 K with its sign), or 120 K (23%; +40 K) if their carbon can become graphite, against 85 K for guessing their median. Many of the published ones are only upper bounds, and one is disputed. On the old cases, which are no test of the changes, it grew the metal in 19 of the 24 that did (RPBE in 4, and rev-vdW-DF2 in 2 if every adsorbate crowds every other), and wrongly in 3 of the 11 that didn't. It was off by 78 K (16%; +58 K) in 18 lowest reported temperatures of growth, against 47 K for guessing, and by 267 K (50%; +255 K) in 8 of decomposition, or 126 K (24%; +37 K) with graphite, against 86 K. Temperatures outside 50 to 650 °C count as those ends, and without graphite 9 of the 15 precursors didn't decompose below 650 °C. Most of the processes that grew the metal burn the ligands of Ru, Rh or Ir, and none confirms the model's growth from a chloride, or of a silicide or an aluminide. The model also missed our pass mark on published processes for Co, Cu, Ni, Pt, W and four nitrides, with no silicide or aluminide among them. They were listed beforehand, but the model was then changed after runs on closely related cycles, and a few weren't calculated. In rev-vdW-DF2 it grew the metal in 13 of 15 that did (7 if every adsorbate crowds every other, and 4 in RPBE), though two of those were only a Cu precursor's own decomposition. The count stayed at 13 until more of nitrogen's steps were added, which made it 14, but that came after these results had been seen, so the gain is no test. It grew the metal in just 2 of 12 more that had been set aside as poorer tests. It grew a conducting nitride in 2 of 10 that did, and only from 450 °C. Of 28 that gave an oxide, another nitride or nothing, it wrongly grew the conductor in 11 (4 with that crowding), and nothing in 14. With O₂ or O₃ as the only co-reactant, all 12 processes of Co, Cu, Ni and W really gave oxides, but it gave the metal in 7. It was off by a mean 122 K (23% of the absolute temperature; +89 K with its sign) in 11 lowest reported temperatures of growth, most of all on the nitrides, against 79 K for guessing their median. In 11 temperatures of decomposition, many only bounds and none on Cu or Ni, it was off by 264 K (51%; +264 K), or 135 K (26%; +84 K) with graphite, against 66 K. Those figures count as 650 °C the 2 that didn't grow below that, and the 7 that didn't decompose (1 with graphite)."], "members": [{"member": "Ir(100)", "note": "Perhaps lower in rev-vdW-DF2, r²SCAN+rVV10, optB88-vdW and RPBE. As the precursor lands, a ligand already lets go of much of its hold on the metal, so its binding includes that, and its first barriers aren't those of the whole molecule. Whether a search finds such a form is partly chance, and can make similar precursors' binding differ by over 2 eV. The precursor's carbon has no sink in the model's main runs, so any that stays shuts the face, and limits the growth by assumption. A lack of deposition by the precursor alone, or a window's upper end, is therefore no sign that it's stable. In the other limit, if its carbon can also become graphite with no barrier, which may be too easy, the precursor alone first goes on depositing at 175 °C in rev-vdW-DF2. Only bare C atoms and chains become graphite, so any other fragments can jam the face, and delay that by over 100 K.", "rev-vdW-DF2": 323.0, "r²SCAN+rVV10": 323.0, "optB88-vdW": 323.0, "RPBE": 323.0}, {"member": "Ir(111)", "note": "None up to 923 K in RPBE. Perhaps lower in rev-vdW-DF2, r²SCAN+rVV10 and optB88-vdW. The precursor's carbon has no sink in the model's main runs, so any that stays shuts the face, and limits the growth by assumption. A lack of deposition by the precursor alone, or a window's upper end, is therefore no sign that it's stable. In the other limit, if its carbon can also become graphite with no barrier, which may be too easy, the precursor alone first goes on depositing at 150 °C in rev-vdW-DF2. Only bare C atoms and chains become graphite, so any other fragments can jam the face, and delay that by over 100 K.", "rev-vdW-DF2": 323.0, "r²SCAN+rVV10": 323.0, "optB88-vdW": 323.0}, {"member": "Ir(211)", "note": "Perhaps lower in rev-vdW-DF2, r²SCAN+rVV10, optB88-vdW and RPBE. In the model all sites are alike, and each fragment and top has the best place that was found, so on this face every site can act as the step's edge, and the terraces have no paths of their own. The precursor's carbon has no sink in the model's main runs, so any that stays shuts the face, and limits the growth by assumption. A lack of deposition by the precursor alone, or a window's upper end, is therefore no sign that it's stable. In the other limit, if its carbon can also become graphite with no barrier, which may be too easy, the precursor alone first goes on depositing at 200 °C in rev-vdW-DF2. Only bare C atoms and chains become graphite, so any other fragments can jam the face, and delay that by over 100 K.", "rev-vdW-DF2": 323.0, "r²SCAN+rVV10": 323.0, "optB88-vdW": 323.0, "RPBE": 323.0}], "agreement": {"margin": 25.0, "all methods but RPBE": {"on_each_member's_sign": {"agree": 3, "disagree": 0}, "on_each_pair's_order": {"agree": 0, "disagree": 0, "too_close_to_tell": 3}}, "all methods": {"on_each_member's_sign": {"agree": 3, "disagree": 0}, "on_each_pair's_order": {"agree": 0, "disagree": 0, "too_close_to_tell": 3}}, "r²SCAN+rVV10 against rev-vdW-DF2": {"on_each_member's_sign": {"agree": 3, "disagree": 0}, "on_each_pair's_order": {"agree": 0, "disagree": 0, "too_close_to_tell": 3}, "mean_difference": 0.0, "mean_absolute_difference_as_percent_of_the_mean_size": 0.0, "mean_absolute_difference_in_changes_between_members_as_percent_of_their_mean_size": null}, "optB88-vdW against rev-vdW-DF2": {"on_each_member's_sign": {"agree": 3, "disagree": 0}, "on_each_pair's_order": {"agree": 0, "disagree": 0, "too_close_to_tell": 3}, "mean_difference": 0.0, "mean_absolute_difference_as_percent_of_the_mean_size": 0.0, "mean_absolute_difference_in_changes_between_members_as_percent_of_their_mean_size": null}, "RPBE against rev-vdW-DF2": {"on_each_member's_sign": {"agree": 2, "disagree": 0}, "on_each_pair's_order": {"agree": 0, "disagree": 0, "too_close_to_tell": 1}, "mean_difference": 0.0, "mean_absolute_difference_as_percent_of_the_mean_size": 0.0, "mean_absolute_difference_in_changes_between_members_as_percent_of_their_mean_size": null}}}, {"quantity": "the lowest temperature at which the precursor by itself goes on depositing if its carbon can also become graphite with no barrier, in K", "methods_and_checks": ["Our own mean-field simulations of thermal ALD on one face of the film, every 25 °C from 50 to 650 °C, with rate constants from plane-wave DFT: rev-vdW-DF2's structures and vibrations, and each functional's single points. Doses are 10 Pa of the precursor for 2 s and 100 Pa of each co-reactant for 10 s. optB88-vdW is close kin to rev-vdW-DF2, and RPBE has no dispersion, which can give a molecule a false barrier to landing. The model has only the film's own surface and buries free carbon only where a quantity says so, so it can miss the decomposition that ends a real window. It assumes that by-products never return, so that an uphill cycle can run, that a dose of Si or B limits itself, and that just one layer of a compound film can react in a cycle, and mixes freely. It also assumes that H and a co-reactant's own species don't crowd the precursor's, though in DFT's layers they do. Many windows rest on that, so a note gives rev-vdW-DF2's value with shared crowding where it differs. Each cycle has its own list of steps, whose choice can change a carbon-bearing precursor's growth hundreds of times, and decide whether there is any. A full layer can jam, since a step's products need their whole size in it, which can give a false lack of growth. Growth can be very sensitive to those sizes: making one residue 7% smaller cut one cycle's a hundredfold, and giving fragments that differ only in H their own sizes, in place of one, moved some onsets by over 200 K, in several functionals alike. Growth counts as the film's where it's near its composition, the precursor doesn't go on depositing with its residues, and no one foreign solid stays favoured, with over one atom a nm² of its foreign elements on the face, through all the doses (in unlimited growth, the precursor's) of the last cycle, or of most of the last ones where they swing. One usually is after some dose, so a real film may be impure. Growth doesn't count as self-limited where a longer dose of the precursor, or of a co-reactant with Al or Zn, was found to raise the deposit steeply, to several layers. All four functionals put every checked deposition from a halide, a carbonyl or RuO4 too far uphill, by about half of its enthalpy's mean size, so a lack of growth, or etching, may be false even where they agree. This model missed our pass mark against published processes (70% of each outcome right, and temperatures within 50 K, better than guessing their median and 75% in order). So did an earlier version, whose cases guided its changes. It ran at its own doses, on flat faces, and is fitted to no case, but wasn't built blind to any. Growth counted, self-limited or not, at any temperature that the paper tried, unless one foreign solid stayed favoured. The figures are rev-vdW-DF2's. Its new cases are too few for a pass. Of 6 processes that grew the metal, it grew it in 3, but all of those are just old cases with one more dose. In 6 that grew an oxide or a nitride, it grew no metal, but nothing else either. For 7 precursors, its temperatures of decomposition were a mean 219 K from the published ones (42% of the absolute temperature; +162 K with its sign), or 120 K (23%; +40 K) if their carbon can become graphite, against 85 K for guessing their median. Many of the published ones are only upper bounds, and one is disputed. On the old cases, which are no test of the changes, it grew the metal in 19 of the 24 that did (RPBE in 4, and rev-vdW-DF2 in 2 if every adsorbate crowds every other), and wrongly in 3 of the 11 that didn't. It was off by 78 K (16%; +58 K) in 18 lowest reported temperatures of growth, against 47 K for guessing, and by 267 K (50%; +255 K) in 8 of decomposition, or 126 K (24%; +37 K) with graphite, against 86 K. Temperatures outside 50 to 650 °C count as those ends, and without graphite 9 of the 15 precursors didn't decompose below 650 °C. Most of the processes that grew the metal burn the ligands of Ru, Rh or Ir, and none confirms the model's growth from a chloride, or of a silicide or an aluminide. The model also missed our pass mark on published processes for Co, Cu, Ni, Pt, W and four nitrides, with no silicide or aluminide among them. They were listed beforehand, but the model was then changed after runs on closely related cycles, and a few weren't calculated. In rev-vdW-DF2 it grew the metal in 13 of 15 that did (7 if every adsorbate crowds every other, and 4 in RPBE), though two of those were only a Cu precursor's own decomposition. The count stayed at 13 until more of nitrogen's steps were added, which made it 14, but that came after these results had been seen, so the gain is no test. It grew the metal in just 2 of 12 more that had been set aside as poorer tests. It grew a conducting nitride in 2 of 10 that did, and only from 450 °C. Of 28 that gave an oxide, another nitride or nothing, it wrongly grew the conductor in 11 (4 with that crowding), and nothing in 14. With O₂ or O₃ as the only co-reactant, all 12 processes of Co, Cu, Ni and W really gave oxides, but it gave the metal in 7. It was off by a mean 122 K (23% of the absolute temperature; +89 K with its sign) in 11 lowest reported temperatures of growth, most of all on the nitrides, against 79 K for guessing their median. In 11 temperatures of decomposition, many only bounds and none on Cu or Ni, it was off by 264 K (51%; +264 K), or 135 K (26%; +84 K) with graphite, against 66 K. Those figures count as 650 °C the 2 that didn't grow below that, and the 7 that didn't decompose (1 with graphite)."], "members": [{"member": "Ir(100)", "note": "No temperature can be given in RPBE. With shared crowding, 473 K. As the precursor lands, a ligand already lets go of much of its hold on the metal, so its binding includes that, and its first barriers aren't those of the whole molecule. Whether a search finds such a form is partly chance, and can make similar precursors' binding differ by over 2 eV. The precursor's carbon has no sink in the model's main runs, so any that stays shuts the face, and limits the growth by assumption. A lack of deposition by the precursor alone, or a window's upper end, is therefore no sign that it's stable. In the other limit, if its carbon can also become graphite with no barrier, which may be too easy, the precursor alone first goes on depositing at 175 °C in rev-vdW-DF2. Only bare C atoms and chains become graphite, so any other fragments can jam the face, and delay that by over 100 K.", "rev-vdW-DF2": 448.0, "r²SCAN+rVV10": 448.0, "optB88-vdW": 448.0}, {"member": "Ir(111)", "note": "No temperature can be given in RPBE. With shared crowding, 448 K. The precursor's carbon has no sink in the model's main runs, so any that stays shuts the face, and limits the growth by assumption. A lack of deposition by the precursor alone, or a window's upper end, is therefore no sign that it's stable. In the other limit, if its carbon can also become graphite with no barrier, which may be too easy, the precursor alone first goes on depositing at 150 °C in rev-vdW-DF2. Only bare C atoms and chains become graphite, so any other fragments can jam the face, and delay that by over 100 K.", "rev-vdW-DF2": 423.0, "r²SCAN+rVV10": 473.0, "optB88-vdW": 423.0}, {"member": "Ir(211)", "note": "In the model all sites are alike, and each fragment and top has the best place that was found, so on this face every site can act as the step's edge, and the terraces have no paths of their own. The precursor's carbon has no sink in the model's main runs, so any that stays shuts the face, and limits the growth by assumption. A lack of deposition by the precursor alone, or a window's upper end, is therefore no sign that it's stable. In the other limit, if its carbon can also become graphite with no barrier, which may be too easy, the precursor alone first goes on depositing at 200 °C in rev-vdW-DF2. Only bare C atoms and chains become graphite, so any other fragments can jam the face, and delay that by over 100 K.", "rev-vdW-DF2": 473.0, "r²SCAN+rVV10": 498.0, "optB88-vdW": 498.0, "RPBE": 573.0}], "agreement": {"margin": 25.0, "all methods but RPBE": {"on_each_member's_sign": {"agree": 3, "disagree": 0}, "on_each_pair's_order": {"agree": 0, "disagree": 0, "too_close_to_tell": 3}}, "all methods": {"on_each_member's_sign": {"agree": 3, "disagree": 0}, "on_each_pair's_order": {"agree": 0, "disagree": 0, "too_close_to_tell": 3}}, "r²SCAN+rVV10 against rev-vdW-DF2": {"on_each_member's_sign": {"agree": 3, "disagree": 0}, "on_each_pair's_order": {"agree": 0, "disagree": 0, "too_close_to_tell": 3}, "mean_difference": 25.0, "mean_absolute_difference_as_percent_of_the_mean_size": 5.6, "mean_absolute_difference_in_changes_between_members_as_percent_of_their_mean_size": 100.0}, "optB88-vdW against rev-vdW-DF2": {"on_each_member's_sign": {"agree": 3, "disagree": 0}, "on_each_pair's_order": {"agree": 1, "disagree": 0, "too_close_to_tell": 2}, "mean_difference": 8.33, "mean_absolute_difference_as_percent_of_the_mean_size": 1.9, "mean_absolute_difference_in_changes_between_members_as_percent_of_their_mean_size": 50.0}}}, {"quantity": "the width of the film's window of self-limited growth up to 400 °C, in K (25 for each temperature in it)", "methods_and_checks": ["Our own mean-field simulations of thermal ALD on one face of the film, every 25 °C from 50 to 650 °C, with rate constants from plane-wave DFT: rev-vdW-DF2's structures and vibrations, and each functional's single points. Doses are 10 Pa of the precursor for 2 s and 100 Pa of each co-reactant for 10 s. optB88-vdW is close kin to rev-vdW-DF2, and RPBE has no dispersion, which can give a molecule a false barrier to landing. The model has only the film's own surface and buries free carbon only where a quantity says so, so it can miss the decomposition that ends a real window. It assumes that by-products never return, so that an uphill cycle can run, that a dose of Si or B limits itself, and that just one layer of a compound film can react in a cycle, and mixes freely. It also assumes that H and a co-reactant's own species don't crowd the precursor's, though in DFT's layers they do. Many windows rest on that, so a note gives rev-vdW-DF2's value with shared crowding where it differs. Each cycle has its own list of steps, whose choice can change a carbon-bearing precursor's growth hundreds of times, and decide whether there is any. A full layer can jam, since a step's products need their whole size in it, which can give a false lack of growth. Growth can be very sensitive to those sizes: making one residue 7% smaller cut one cycle's a hundredfold, and giving fragments that differ only in H their own sizes, in place of one, moved some onsets by over 200 K, in several functionals alike. Growth counts as the film's where it's near its composition, the precursor doesn't go on depositing with its residues, and no one foreign solid stays favoured, with over one atom a nm² of its foreign elements on the face, through all the doses (in unlimited growth, the precursor's) of the last cycle, or of most of the last ones where they swing. One usually is after some dose, so a real film may be impure. Growth doesn't count as self-limited where a longer dose of the precursor, or of a co-reactant with Al or Zn, was found to raise the deposit steeply, to several layers. All four functionals put every checked deposition from a halide, a carbonyl or RuO4 too far uphill, by about half of its enthalpy's mean size, so a lack of growth, or etching, may be false even where they agree. This model missed our pass mark against published processes (70% of each outcome right, and temperatures within 50 K, better than guessing their median and 75% in order). So did an earlier version, whose cases guided its changes. It ran at its own doses, on flat faces, and is fitted to no case, but wasn't built blind to any. Growth counted, self-limited or not, at any temperature that the paper tried, unless one foreign solid stayed favoured. The figures are rev-vdW-DF2's. Its new cases are too few for a pass. Of 6 processes that grew the metal, it grew it in 3, but all of those are just old cases with one more dose. In 6 that grew an oxide or a nitride, it grew no metal, but nothing else either. For 7 precursors, its temperatures of decomposition were a mean 219 K from the published ones (42% of the absolute temperature; +162 K with its sign), or 120 K (23%; +40 K) if their carbon can become graphite, against 85 K for guessing their median. Many of the published ones are only upper bounds, and one is disputed. On the old cases, which are no test of the changes, it grew the metal in 19 of the 24 that did (RPBE in 4, and rev-vdW-DF2 in 2 if every adsorbate crowds every other), and wrongly in 3 of the 11 that didn't. It was off by 78 K (16%; +58 K) in 18 lowest reported temperatures of growth, against 47 K for guessing, and by 267 K (50%; +255 K) in 8 of decomposition, or 126 K (24%; +37 K) with graphite, against 86 K. Temperatures outside 50 to 650 °C count as those ends, and without graphite 9 of the 15 precursors didn't decompose below 650 °C. Most of the processes that grew the metal burn the ligands of Ru, Rh or Ir, and none confirms the model's growth from a chloride, or of a silicide or an aluminide. The model also missed our pass mark on published processes for Co, Cu, Ni, Pt, W and four nitrides, with no silicide or aluminide among them. They were listed beforehand, but the model was then changed after runs on closely related cycles, and a few weren't calculated. In rev-vdW-DF2 it grew the metal in 13 of 15 that did (7 if every adsorbate crowds every other, and 4 in RPBE), though two of those were only a Cu precursor's own decomposition. The count stayed at 13 until more of nitrogen's steps were added, which made it 14, but that came after these results had been seen, so the gain is no test. It grew the metal in just 2 of 12 more that had been set aside as poorer tests. It grew a conducting nitride in 2 of 10 that did, and only from 450 °C. Of 28 that gave an oxide, another nitride or nothing, it wrongly grew the conductor in 11 (4 with that crowding), and nothing in 14. With O₂ or O₃ as the only co-reactant, all 12 processes of Co, Cu, Ni and W really gave oxides, but it gave the metal in 7. It was off by a mean 122 K (23% of the absolute temperature; +89 K with its sign) in 11 lowest reported temperatures of growth, most of all on the nitrides, against 79 K for guessing their median. In 11 temperatures of decomposition, many only bounds and none on Cu or Ni, it was off by 264 K (51%; +264 K), or 135 K (26%; +84 K) with graphite, against 66 K. Those figures count as 650 °C the 2 that didn't grow below that, and the 7 that didn't decompose (1 with graphite)."], "members": [{"member": "Ir(100)", "note": "As the precursor lands, a ligand already lets go of much of its hold on the metal, so its binding includes that, and its first barriers aren't those of the whole molecule. Whether a search finds such a form is partly chance, and can make similar precursors' binding differ by over 2 eV. The precursor's carbon has no sink in the model's main runs, so any that stays shuts the face, and limits the growth by assumption. A lack of deposition by the precursor alone, or a window's upper end, is therefore no sign that it's stable. In the other limit, if its carbon can also become graphite with no barrier, which may be too easy, the precursor alone first goes on depositing at 175 °C in rev-vdW-DF2. Only bare C atoms and chains become graphite, so any other fragments can jam the face, and delay that by over 100 K. At 250 to 275 and 400 °C in rev-vdW-DF2 the cycles don't settle, but swing, and their mean is given. Such swings need the model's uniform layer, and may not be real.", "rev-vdW-DF2": 0.0, "r²SCAN+rVV10": 0.0, "optB88-vdW": 0.0, "RPBE": 125.0}, {"member": "Ir(111)", "note": "With shared crowding, 50 K. The precursor's own deposition leaves 0 K of rev-vdW-DF2's window if its carbon can also become graphite with no barrier. At 375 °C rev-vdW-DF2 favours solid C after Ir(C2H4)2(acac), by 1.11 eV an atom. The model keeps such atoms on top, for another dose to remove, so a real film may be less pure, or that solid. The precursor's carbon has no sink in the model's main runs, so any that stays shuts the face, and limits the growth by assumption. A lack of deposition by the precursor alone, or a window's upper end, is therefore no sign that it's stable. In the other limit, if its carbon can also become graphite with no barrier, which may be too easy, the precursor alone first goes on depositing at 150 °C in rev-vdW-DF2. Only bare C atoms and chains become graphite, so any other fragments can jam the face, and delay that by over 100 K.", "rev-vdW-DF2": 75.0, "r²SCAN+rVV10": 0.0, "optB88-vdW": 50.0, "RPBE": 0.0}, {"member": "Ir(211)", "note": "With shared crowding, 0 K. The precursor's own deposition leaves 0 K of rev-vdW-DF2's window if its carbon can also become graphite with no barrier. At 375 °C rev-vdW-DF2 favours solid C after Ir(C2H4)2(acac), by 1.07 eV an atom. The model keeps such atoms on top, for another dose to remove, so a real film may be less pure, or that solid. In the model all sites are alike, and each fragment and top has the best place that was found, so on this face every site can act as the step's edge, and the terraces have no paths of their own. The precursor's carbon has no sink in the model's main runs, so any that stays shuts the face, and limits the growth by assumption. A lack of deposition by the precursor alone, or a window's upper end, is therefore no sign that it's stable. In the other limit, if its carbon can also become graphite with no barrier, which may be too easy, the precursor alone first goes on depositing at 200 °C in rev-vdW-DF2. Only bare C atoms and chains become graphite, so any other fragments can jam the face, and delay that by over 100 K.", "rev-vdW-DF2": 100.0, "r²SCAN+rVV10": 75.0, "optB88-vdW": 100.0, "RPBE": 100.0}], "agreement": {"margin": 25.0, "all methods but RPBE": {"on_each_member's_sign": {"agree": 1, "disagree": 0, "too_close_to_tell": 2}, "on_each_pair's_order": {"agree": 1, "disagree": 0, "too_close_to_tell": 2}}, "all methods": {"on_each_member's_sign": {"agree": 1, "disagree": 0, "too_close_to_tell": 2}, "on_each_pair's_order": {"agree": 0, "disagree": 1, "too_close_to_tell": 2}}, "r²SCAN+rVV10 against rev-vdW-DF2": {"on_each_member's_sign": {"agree": 1, "disagree": 0, "too_close_to_tell": 2}, "on_each_pair's_order": {"agree": 1, "disagree": 0, "too_close_to_tell": 2}, "mean_difference": -33.3, "mean_absolute_difference_as_percent_of_the_mean_size": 57.1, "mean_absolute_difference_in_changes_between_members_as_percent_of_their_mean_size": 75.0}, "optB88-vdW against rev-vdW-DF2": {"on_each_member's_sign": {"agree": 2, "disagree": 0, "too_close_to_tell": 1}, "on_each_pair's_order": {"agree": 2, "disagree": 0, "too_close_to_tell": 1}, "mean_difference": -8.33, "mean_absolute_difference_as_percent_of_the_mean_size": 14.3, "mean_absolute_difference_in_changes_between_members_as_percent_of_their_mean_size": 25.0}, "RPBE against rev-vdW-DF2": {"on_each_member's_sign": {"agree": 1, "disagree": 0, "too_close_to_tell": 2}, "on_each_pair's_order": {"agree": 0, "disagree": 1, "too_close_to_tell": 2}, "mean_difference": 16.7, "mean_absolute_difference_as_percent_of_the_mean_size": 114.3, "mean_absolute_difference_in_changes_between_members_as_percent_of_their_mean_size": 200.0}}}]}